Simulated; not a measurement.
{"series": "Adsorption of CHF3 on hydroxylated (0001) faces of semiconductors", "what_changes": "the compound", "about": "These values are gathered from the members' own records, and the series may have further members that aren't given here. A pair of members is compared in the methods that have both. The methods disagree on it if two put it in opposite orders, each by more than any stated margin, and it's otherwise too close to tell if one is within that margin. Signs are counted likewise. A percentage is null where the mean size is within the margin. Agreement between methods doesn't show that they're right.", "quantities": [{"quantity": "adsorption energy, in eV", "methods_and_checks": ["Plane-wave PAW DFT, with one adsorbate in a periodic slab's cell. A learned potential proposed the poses, r²SCAN+rVV10 relaxed the best, and the other functionals took its lowest structure, which they relaxed again on metals and left as it was elsewhere, so another form may be lower in them. Each value is for the lowest structure found in which the adsorbate stays whole, counted from the clean slab and the free adsorbate, and is negative for binding. A member that reacted in every start, or in effect in its lowest structure, is missing. Reactions weren't searched for and no barrier was calculated, so a member with no remark on a lower product may be only metastable too. Members can also differ in their cell, as each one's coverage shows, and unlike surfaces in their slab's thickness and in how fully they're ended."], "members": [{"member": "4H-SiC(0001), with one OH on each top Si atom", "note": "1.0 per nm²; no bond to the surface; its class is unchecked against measurements", "r²SCAN+rVV10": -0.26, "rev-vdW-DF2": -0.19, "RPBE-D3": -0.2, "HSE06-D3": -0.2, "ωB97M-V": -0.25}, {"member": "GaN(0001), with OH on three in four of the top Ga atoms and H₂O on the rest", "note": "1.0 per nm²; no bond to the surface; counted from a metastable form of the clean slab; its class is unchecked against measurements", "r²SCAN+rVV10": -0.33, "rev-vdW-DF2": -0.24, "RPBE-D3": -0.24, "HSE06-D3": -0.28, "ωB97M-V": -0.32}, {"member": "hydroxylated wurtzite ZnO(0001), with 5.6 bridging OH per nm²", "note": "0.9 per nm²; no bond to the surface, with 1 Zn–O bond of the slab opened; its class is unchecked against measurements", "r²SCAN+rVV10": -0.42, "rev-vdW-DF2": -0.3, "RPBE-D3": -0.38, "HSE06-D3": -0.34, "ωB97M-V": -0.4}], "agreement": {"margin": 0.05, "all methods": {"on_each_member's_sign": {"agree": 3, "disagree": 0}, "on_each_pair's_order": {"agree": 2, "disagree": 0, "too_close_to_tell": 1}}, "rev-vdW-DF2 against r²SCAN+rVV10": {"on_each_member's_sign": {"agree": 3, "disagree": 0}, "on_each_pair's_order": {"agree": 2, "disagree": 0, "too_close_to_tell": 1}, "mean_difference": 0.0933, "mean_absolute_difference_as_percent_of_the_mean_size": 27.7, "mean_absolute_difference_in_changes_between_members_as_percent_of_their_mean_size": 31.2}, "RPBE-D3 against r²SCAN+rVV10": {"on_each_member's_sign": {"agree": 3, "disagree": 0}, "on_each_pair's_order": {"agree": 2, "disagree": 0, "too_close_to_tell": 1}, "mean_difference": 0.0633, "mean_absolute_difference_as_percent_of_the_mean_size": 18.8, "mean_absolute_difference_in_changes_between_members_as_percent_of_their_mean_size": 31.3}, "HSE06-D3 against r²SCAN+rVV10": {"on_each_member's_sign": {"agree": 3, "disagree": 0}, "on_each_pair's_order": {"agree": 3, "disagree": 0}, "mean_difference": 0.0633, "mean_absolute_difference_as_percent_of_the_mean_size": 18.8, "mean_absolute_difference_in_changes_between_members_as_percent_of_their_mean_size": 18.7}, "ωB97M-V against r²SCAN+rVV10": {"on_each_member's_sign": {"agree": 3, "disagree": 0}, "on_each_pair's_order": {"agree": 3, "disagree": 0}, "mean_difference": 0.0133, "mean_absolute_difference_as_percent_of_the_mean_size": 4.0, "mean_absolute_difference_in_changes_between_members_as_percent_of_their_mean_size": 6.2}}}]}